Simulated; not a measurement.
{"material": "P-3m1 SnSe₂(0001) on P2₁3 OsSi(100)", "family": "junctions of semiconductors and insulators", "design": {"substrate": "OsSi", "film": "SnSe2", "fit": 1}, "method": "One abrupt interface between two stoichiometric slabs in vacuum, at 0 K, with the film strained to the substrate. Indices are on the axes of each space group's standard setting. Each crystal was relaxed beforehand in r²SCAN+rVV10 in VASP. The learned potential PET-MAD ranked its faces and endings, and with D3 chose the arrangement, and but for magnetic metals and some other magnets set the film's thinning and inner displacements and each slab's far face, which DFT holds as they are. r²SCAN+rVV10 in our DFT code (PAW, 480 eV, dipole correction) relaxed up to 6 Å on each side of the interface, and the same atoms of each slab alone, for up to three pairs of endings. The values are those of the pair with the highest work of separation less the cost of its two cuts, which is the potential's less what the bare slabs gain in DFT. Band edges are those of the unstrained bulk crystals in HSE06, plus any spin–orbit shift from r²SCAN in VASP, lined up by the atoms' potentials in each slab's middle, and followed to the interface along any field there.", "check_against_measurements": {"summary": "The valence offsets were compared with published measurements on 103 pairs, whatever face was measured, and the conduction offsets on 40, many of them derived from measured gaps. They were 0.91 and 0.93 eV off (root mean square). Half of the valence offsets were within 0.38 eV, but 19 missed by over 1 eV, and the worst by 3.9 eV. Sorted afterwards, those with a face that is said to be made neutral by a partly filled plane, or with a warning of a field, did no better than predicting no change, and those with a gap of over 6 eV were about 1.2 eV off. The work and the dipole are unchecked. About a fifth of the library was added after this comparison: most of its magnets, ordered alloys and semimetals, every crystal of over 24 atoms, and those with Pr, Nd or a noble gas.", "properties": {"valence offset": {"bar": "missed, with a mean error in a change of 0.92 eV, against a bar of 0.35 and 1.76 for predicting no change", "least_change_taken_as_resolved": "0.95 eV"}, "conduction offset": {"bar": "missed, with a mean error in a change of 0.70 eV, against a bar of 0.35 and 1.42 for predicting no change", "least_change_taken_as_resolved": "0.95 eV"}}}, "warnings": ["Nothing tests how far the two crystals would react in time, or whether this interface could be grown. Other faces, endings or oxygen contents can give very different values."], "caution": "Some of these results are doubtful; see the notes after them.", "substrate": {"formula": "OsSi", "space_group": "P2_13", "lattice_lengths_A": [4.744, 4.744, 4.744], "face": "(100)", "cells_in_the_ending": 1, "outer_planes_before_relaxing": "OsSi, OsSi at 1.1 Å, OsSi at 2.5 Å", "on_the_relaxed_bare_face": "each element's outermost atom lies at a depth of 0.0 Å for Si and 0.1 Å for Os", "hse06_gap_eV": 0.79, "r2scan_rvv10_gap_without_spin_orbit_coupling_eV": 0.62, "spin_orbit_coupling_included": true, "bare_ionisation_energy_eV": 4.97, "bare_electron_affinity_eV": 4.17}, "film": {"formula": "SnSe2", "space_group": "P-3m1", "lattice_lengths_A": [3.835, 3.835, 6.22], "face": "(0001)", "cells_in_the_ending": 1, "outer_planes_before_relaxing": "Se, Sn at 1.6 Å", "on_the_relaxed_bare_face": "each element's outermost atom lies at a depth of 0.0 Å for Se and 1.5 Å for Sn", "note": "The lattice lengths are the unstrained crystal's, and the bare levels the strained film's.", "hse06_gap_eV": 1.27, "r2scan_rvv10_gap_without_spin_orbit_coupling_eV": 0.89, "spin_orbit_coupling_included": true, "bare_ionisation_energy_eV": 6.55, "bare_electron_affinity_eV": 5.28}, "fit": "5 cells of SnSe₂(0001) on 3 of OsSi(100), with [1-100] along [011], in 67.5 Å² and 180 atoms; the film is strained by +5.0% and +1.0% in the plane and −2.7% along its normal", "values": {"valence_offset_eV": -1.04, "conduction_offset_eV": -0.57, "work_of_separation_J_per_m2": 1.41, "shortest_distance_across_A": 2.41, "interface_dipole_eV": 0.54, "alignment": "staggered (type II), with the lower conduction edge in SnSe₂ and the higher valence edge in OsSi"}, "standard_errors": {"valence_offset_eV": 0.2, "conduction_offset_eV": 0.2, "interface_dipole_eV": 0.2}, "definitions": {"valence_offset_eV": "The film's valence edge less the substrate's.", "conduction_offset_eV": "The film's conduction edge less the substrate's.", "work_of_separation_J_per_m2": "The energy to part the interface into two relaxed slabs, with the film still strained.", "shortest_distance_across_A": "The shortest distance between an atom of the substrate and one of the film.", "interface_dipole_eV": "How far joining raises the film's levels against the substrate's, from where a common vacuum level puts them.", "standard_errors": "Rough allowances for tied endings, a field in a slab, charge in r²SCAN's bands or a semimetal's gap on the k-mesh. They aren't statistical, and leave out the method's own error."}, "search": ["the learned potential PET-MAD, with D3's dispersion, relaxed 32 placings, and has a work of separation of 1.74 J/m² for this one", "OsSi ends, before relaxing and in one cell of its face, in OsSi, OsSi at 1.1 Å, OsSi at 2.5 Å", "SnSe₂ ends, before relaxing and in one cell of its face, in Se, Sn at 1.6 Å"], "other_endings": [], "bonding": "shortest distance across 2.41 Å (Se–Si, the film's atom first); contacts within 1.17 times their covalent radii and 0.7 Å of both atoms' shortest: Se–Si 3.0 per nm² at 2.41–2.44 Å, Se–Os 11.8 per nm² at 2.41–2.70 Å", "structure": {"cell_A": [[4.744, 4.744, 0.0], [-9.488, 4.744, 0.0], [0.0, 0.0, 60.48]], "symbols": "Os Si Si Os Os Si Si Os Os Si Si Os Os Si Si Os Os Si Si Os Os Si Si Os Os Si Si Os Os Si Si Os Os Si Si Os Os Si Si Os Os Si Si Os Os Si Si Os Os Si Si Os Os Si Si Os Os Si Si Os Os Si Si Os Os Si Si Os Os Si Si Os Os Si Si Os Os Si Si Os Os Si Si Os Os Si Si Os Os Si Si Os Os Si Si Os Os Si Si Os Os Si Si Os Os Si Si Os Os Si Si Os Os Si Si Os Os Si Si Os Se Sn Se Se Sn Se Se Sn Se Se Sn Se Se Sn Se Se Sn Se Se Sn Se Se Sn Se Se Sn Se Se Sn Se Se Sn Se Se Sn Se Se Sn Se Se Sn Se Se Sn Se Se Sn Se Se Sn Se Se Sn Se Se Sn Se Se Sn Se", "substrate_atoms": 120, "positions_from_the_learned_potential_A": [[-4.26, 6.71, 7.48], [-1.84, 7.57, 7.45], [-4.35, 9.06, 8.1], [-1.87, 5.22, 8.33], [-2.91, 7.7, 9.66], [-0.45, 6.68, 9.71], [-2.76, 5.18, 10.54], [-5.32, 4.16, 10.72], [-4.17, 6.52, 11.91], [-1.96, 7.53, 12.08], [-4.34, 9.08, 12.9], [-1.78, 5.34, 13.08], [-2.97, 7.71, 14.27], [-0.41, 6.71, 14.45], [-2.78, 5.15, 15.27], [-5.34, 4.15, 15.45], [-4.15, 6.52, 16.64], [-1.96, 7.53, 16.82], [-4.34, 9.08, 17.64], [-1.78, 5.34, 17.83], [-2.97, 7.71, 19.01], [-0.41, 6.71, 19.2], [-2.78, 5.15, 20.01], [-5.34, 4.15, 20.2], [-4.15, 6.52, 21.38], [-1.96, 7.53, 21.57], [-4.34, 9.08, 22.39], [-1.78, 5.34, 22.57], [-2.97, 7.71, 23.76], [-0.41, 6.71, 23.94], [-2.78, 5.15, 24.75], [-5.34, 4.13, 24.91], [-4.2, 6.5, 26.12], [-2.04, 7.54, 26.29], [-4.39, 9.06, 27.12], [-1.83, 5.35, 27.21], [-3.16, 7.55, 28.53], [-0.32, 6.64, 28.6], [-2.45, 5.39, 29.59], [-5.67, 4.03, 29.53], [0.49, 1.97, 7.48], [-6.58, 7.57, 7.45], [0.39, 4.32, 8.1], [-6.62, 5.22, 8.33], [1.84, 2.96, 9.66], [-5.19, 6.68, 9.71], [-7.5, 5.18, 10.54], [-5.32, 8.9, 10.72], [0.57, 1.78, 11.91], [2.78, 2.78, 12.08], [0.41, 4.34, 12.9], [-6.52, 5.34, 13.08], [1.78, 2.97, 14.27], [-5.15, 6.71, 14.45], [-7.53, 5.15, 15.27], [-5.34, 8.89, 15.45], [0.59, 1.78, 16.64], [2.78, 2.78, 16.82], [0.41, 4.34, 17.64], [-6.52, 5.34, 17.83], [1.78, 2.97, 19.01], [-5.15, 6.71, 19.2], [-7.53, 5.15, 20.01], [-5.34, 8.89, 20.2], [0.59, 1.78, 21.38], [2.78, 2.78, 21.57], [0.41, 4.34, 22.39], [-6.52, 5.34, 22.57], [1.78, 2.97, 23.76], [-5.15, 6.71, 23.94], [-7.55, 5.15, 24.74], [4.15, 4.16, 24.92], [0.61, 1.81, 26.13], [-6.65, 7.47, 26.3], [0.5, 4.32, 27.12], [-6.63, 5.19, 27.19], [1.97, 2.81, 28.53], [-5.2, 6.4, 28.79], [-7.85, 5.2, 29.29], [4.07, 4.47, 29.66], [0.49, 6.71, 7.48], [-1.84, 2.83, 7.45], [-4.35, 4.32, 8.1], [2.87, 5.22, 8.33], [-2.91, 2.96, 9.66], [-0.45, 1.94, 9.71], [1.98, 5.18, 10.54], [-0.57, 4.16, 10.72], [0.57, 6.52, 11.91], [-1.96, 2.78, 12.08], [-4.34, 4.34, 12.9], [2.97, 5.34, 13.08], [-2.97, 2.97, 14.27], [-0.41, 1.96, 14.45], [1.96, 5.15, 15.27], [-0.59, 4.15, 15.45], [0.59, 6.52, 16.64], [-1.96, 2.78, 16.82], [-4.34, 4.34, 17.64], [2.97, 5.34, 17.83], [-2.97, 2.97, 19.01], [-0.41, 1.96, 19.2], [1.96, 5.15, 20.01], [-0.59, 4.15, 20.2], [0.59, 6.52, 21.38], [-1.96, 2.78, 21.57], [-4.34, 4.34, 22.39], [2.97, 5.34, 22.57], [-2.97, 2.97, 23.76], [-0.41, 1.96, 23.94], [1.96, 5.17, 24.76], [-0.56, 4.17, 24.93], [0.6, 6.57, 26.14], [-1.96, 2.85, 26.31], [-4.34, 4.3, 27.13], [2.96, 5.41, 27.24], [-2.94, 3.0, 28.6], [-0.4, 2.03, 28.74], [1.83, 5.37, 29.35], [-0.35, 4.34, 29.45], [-5.01, 8.0, 53.03], [-4.39, 5.78, 51.51], [-2.81, 7.35, 49.97], [-5.03, 7.98, 47.03], [-4.4, 5.76, 45.49], [-2.83, 7.34, 43.95], [-5.03, 7.98, 40.97], [-4.4, 5.76, 39.44], [-2.83, 7.34, 37.9], [-5.02, 7.85, 35.23], [-4.42, 5.81, 33.48], [-2.39, 7.5, 31.01], [1.63, 6.1, 53.03], [2.26, 3.88, 51.51], [-0.91, 0.71, 49.97], [1.61, 6.08, 47.03], [2.24, 3.87, 45.49], [-0.93, 0.7, 43.95], [1.61, 6.08, 40.97], [2.24, 3.87, 39.44], [-0.93, 0.7, 37.9], [1.57, 6.01, 34.95], [2.38, 3.87, 33.44], [-0.18, 0.75, 31.81], [0.68, 2.31, 53.03], [-8.18, 4.83, 51.51], [-6.61, 6.4, 49.97], [0.66, 2.29, 47.03], [-8.2, 4.82, 45.49], [-6.62, 6.39, 43.95], [0.66, 2.29, 40.97], [-8.2, 4.82, 39.44], [-6.62, 6.39, 37.9], [0.69, 2.3, 35.08], [-8.24, 4.73, 33.93], [-6.41, 7.2, 30.79], [-5.96, 4.2, 53.03], [-0.59, 6.73, 51.51], [-3.76, 3.56, 49.97], [-5.98, 4.19, 47.03], [-0.61, 6.71, 45.49], [-3.78, 3.55, 43.95], [-5.98, 4.19, 40.97], [-0.61, 6.71, 39.44], [-3.78, 3.55, 37.9], [-5.94, 4.18, 35.02], [-0.55, 6.63, 33.29], [-3.69, 3.9, 30.92], [-2.17, 5.15, 53.03], [-1.54, 2.93, 51.51], [0.03, 4.51, 49.97], [-2.19, 5.14, 47.03], [-1.56, 2.92, 45.49], [0.02, 4.5, 43.95], [-2.19, 5.14, 40.97], [-1.56, 2.92, 39.44], [0.02, 4.5, 37.9], [-2.18, 5.15, 34.9], [-1.49, 2.86, 33.62], [-0.04, 4.26, 31.77]], "relaxed_positions_A": [[-4.26, 6.71, 7.48], [-1.84, 7.57, 7.45], [-4.35, 9.06, 8.1], [-1.87, 5.22, 8.33], [-2.91, 7.7, 9.66], [-0.45, 6.68, 9.71], [-2.76, 5.18, 10.54], [-5.32, 4.16, 10.72], [-4.17, 6.52, 11.91], [-1.96, 7.53, 12.08], [-4.34, 9.08, 12.9], [-1.78, 5.34, 13.08], [-2.97, 7.71, 14.27], [-0.41, 6.71, 14.45], [-2.78, 5.15, 15.27], [-5.34, 4.15, 15.45], [-4.15, 6.52, 16.64], [-1.96, 7.53, 16.82], [-4.34, 9.08, 17.64], [-1.78, 5.34, 17.83], [-2.97, 7.71, 19.01], [-0.41, 6.71, 19.2], [-2.78, 5.15, 20.01], [-5.34, 4.15, 20.2], [-4.15, 6.52, 21.38], [-1.96, 7.53, 21.57], [-4.34, 9.08, 22.39], [-1.78, 5.34, 22.57], [-2.97, 7.71, 23.76], [-0.41, 6.71, 23.94], [-2.78, 5.15, 24.77], [-5.34, 4.13, 24.91], [-4.21, 6.5, 26.12], [-2.05, 7.57, 26.32], [-4.4, 9.07, 27.17], [-1.82, 5.39, 27.18], [-3.16, 7.54, 28.57], [-0.39, 6.65, 28.7], [-2.61, 5.31, 29.5], [-5.63, 4.06, 29.62], [0.49, 1.97, 7.48], [-6.58, 7.57, 7.45], [0.39, 4.32, 8.1], [-6.62, 5.22, 8.33], [1.84, 2.96, 9.66], [-5.19, 6.68, 9.71], [-7.5, 5.18, 10.54], [-5.32, 8.9, 10.72], [0.57, 1.78, 11.91], [2.78, 2.78, 12.08], [0.41, 4.34, 12.9], [-6.52, 5.34, 13.08], [1.78, 2.97, 14.27], [-5.15, 6.71, 14.45], [-7.53, 5.15, 15.27], [-5.34, 8.89, 15.45], [0.59, 1.78, 16.64], [2.78, 2.78, 16.82], [0.41, 4.34, 17.64], [-6.52, 5.34, 17.83], [1.78, 2.97, 19.01], [-5.15, 6.71, 19.2], [-7.53, 5.15, 20.01], [-5.34, 8.89, 20.2], [0.59, 1.78, 21.38], [2.78, 2.78, 21.57], [0.41, 4.34, 22.39], [-6.52, 5.34, 22.57], [1.78, 2.97, 23.76], [-5.15, 6.71, 23.94], [-7.54, 5.15, 24.76], [4.14, 4.17, 24.95], [0.61, 1.79, 26.13], [-6.66, 7.47, 26.29], [0.46, 4.34, 27.16], [-6.6, 5.2, 27.24], [1.96, 2.84, 28.5], [-5.24, 6.48, 28.81], [-7.85, 5.17, 29.32], [4.06, 4.49, 29.69], [0.49, 6.71, 7.48], [-1.84, 2.83, 7.45], [-4.35, 4.32, 8.1], [2.87, 5.22, 8.33], [-2.91, 2.96, 9.66], [-0.45, 1.94, 9.71], [1.98, 5.18, 10.54], [-0.57, 4.16, 10.72], [0.57, 6.52, 11.91], [-1.96, 2.78, 12.08], [-4.34, 4.34, 12.9], [2.97, 5.34, 13.08], [-2.97, 2.97, 14.27], [-0.41, 1.96, 14.45], [1.96, 5.15, 15.27], [-0.59, 4.15, 15.45], [0.59, 6.52, 16.64], [-1.96, 2.78, 16.82], [-4.34, 4.34, 17.64], [2.97, 5.34, 17.83], [-2.97, 2.97, 19.01], [-0.41, 1.96, 19.2], [1.96, 5.15, 20.01], [-0.59, 4.15, 20.2], [0.59, 6.52, 21.38], [-1.96, 2.78, 21.57], [-4.34, 4.34, 22.39], [2.97, 5.34, 22.57], [-2.97, 2.97, 23.76], [-0.41, 1.96, 23.94], [1.96, 5.16, 24.76], [-0.56, 4.15, 24.93], [0.6, 6.54, 26.13], [-1.98, 2.87, 26.33], [-4.35, 4.31, 27.13], [2.96, 5.43, 27.28], [-2.99, 3.01, 28.57], [-0.38, 2.04, 28.76], [1.79, 5.34, 29.39], [-0.43, 4.36, 29.47], [-5.02, 7.98, 53.14], [-4.39, 5.75, 51.61], [-2.82, 7.33, 50.07], [-5.04, 7.96, 47.13], [-4.41, 5.74, 45.6], [-2.83, 7.32, 44.06], [-5.04, 7.96, 41.08], [-4.41, 5.74, 39.54], [-2.83, 7.32, 38.0], [-4.98, 7.9, 35.29], [-4.48, 5.82, 33.58], [-2.43, 7.7, 31.17], [1.62, 6.08, 53.14], [2.25, 3.86, 51.61], [-0.92, 0.69, 50.07], [1.6, 6.06, 47.13], [2.23, 3.84, 45.6], [-0.94, 0.67, 44.06], [1.6, 6.06, 41.08], [2.23, 3.84, 39.54], [-0.94, 0.67, 38.0], [1.53, 6.08, 34.93], [2.35, 3.85, 33.54], [-0.33, 0.86, 31.84], [0.67, 2.28, 53.14], [-8.19, 4.8, 51.61], [-6.61, 6.38, 50.07], [0.65, 2.26, 47.13], [-8.21, 4.79, 45.6], [-6.63, 6.37, 44.06], [0.65, 2.26, 41.08], [-8.21, 4.79, 39.54], [-6.63, 6.37, 38.0], [0.67, 2.29, 35.15], [-8.21, 4.73, 33.87], [-6.45, 7.16, 30.82], [-5.97, 4.18, 53.14], [-0.6, 6.7, 51.61], [-3.77, 3.53, 50.07], [-5.99, 4.16, 47.13], [-0.62, 6.69, 45.6], [-3.78, 3.52, 44.06], [-5.99, 4.16, 41.08], [-0.62, 6.69, 39.54], [-3.78, 3.52, 38.0], [-5.94, 4.18, 35.13], [-0.65, 6.7, 33.32], [-3.66, 3.79, 31.03], [-2.17, 5.13, 53.14], [-1.55, 2.91, 51.61], [0.03, 4.48, 50.07], [-2.19, 5.11, 47.13], [-1.56, 2.89, 45.6], [0.01, 4.47, 44.06], [-2.19, 5.11, 41.08], [-1.56, 2.89, 39.54], [0.01, 4.47, 38.0], [-2.2, 5.15, 34.92], [-1.45, 2.87, 33.63], [-0.07, 4.38, 31.85]], "largest_force_eV_per_A": 0.037}, "notes_on_the_results": {"warnings": ["Alone, the slab of OsSi has states deep in its gap, as a face that isn't fully reconstructed does. Its bare levels, the dipole and the work may therefore be far from a real surface's, and so may the line-up where the crystals hardly bond.", "In r²SCAN's narrower gaps the two crystals' bands overlap, so charge that passes between them may make the offsets too small.", "The joined cell has rearranged, moving an atom of Se in SnSe₂ by 1.4 Å, and another search could end elsewhere.", "The crystals have begun to react or mix, and the values include that. These atoms have lost at least half of their shortest bonds to their own crystal, and are bonded to the other: 1 Se of SnSe₂ (from Sn to Si)."]}, "run_times": ["structure search with the learned potential PET-MAD and D3 (180 atoms): 276 s on 16 vCPUs (AMD EPYC).", "r²SCAN+rVV10 potentials and edges of a bulk crystal in our DFT code, 2 runs (3 to 8 atoms): 5 s each on 16 vCPUs (AMD EPYC, Intel Xeon).", "HSE06 band edges of a bulk crystal in our DFT code, 2 runs (3 to 8 atoms): 6 to 7 s each on 16 vCPUs (AMD EPYC).", "r²SCAN+rVV10 relaxation of a slab in our DFT code, 3 runs (60 to 180 atoms): 44 to 2,237 s each on 16 vCPUs (AMD EPYC, Intel Xeon).", "r²SCAN+rVV10 single point of a slab in our DFT code, 3 runs (60 to 180 atoms): 65 to 401 s each on 16 vCPUs (Intel Xeon)."]}